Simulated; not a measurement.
{"material": "F-43m SiC(110) on Pnma NaMgF₃(001)", "family": "junctions of semiconductors and insulators", "design": {"substrate": "NaMgF3", "film": "SiC", "fit": 1}, "method": "One abrupt interface between two stoichiometric slabs in vacuum, at 0 K, with the film strained to the substrate. Indices are on the axes of each space group's standard setting. Each crystal was relaxed beforehand in r²SCAN+rVV10 in VASP. The learned potential PET-MAD ranked its faces and endings, and with D3 chose the arrangement, and but for magnetic metals and some other magnets set the film's thinning and inner displacements and each slab's far face, which DFT holds as they are. r²SCAN+rVV10 in our DFT code (PAW, 480 eV, dipole correction) relaxed up to 6 Å on each side of the interface, and the same atoms of each slab alone, for up to three pairs of endings. The values are those of the pair with the highest work of separation less the cost of its two cuts, which is the potential's less what the bare slabs gain in DFT. Band edges are those of the unstrained bulk crystals in HSE06, plus any spin–orbit shift from r²SCAN in VASP, lined up by the atoms' potentials in each slab's middle, and followed to the interface along any field there.", "check_against_measurements": {"summary": "The valence offsets were compared with published measurements on 103 pairs, whatever face was measured, and the conduction offsets on 40, many of them derived from measured gaps. They were 0.91 and 0.93 eV off (root mean square). Half of the valence offsets were within 0.38 eV, but 19 missed by over 1 eV, and the worst by 3.9 eV. Sorted afterwards, those with a face that is said to be made neutral by a partly filled plane, or with a warning of a field, did no better than predicting no change, and those with a gap of over 6 eV were about 1.2 eV off. The work and the dipole are unchecked. About a fifth of the library was added after this comparison: most of its magnets, ordered alloys and semimetals, every crystal of over 24 atoms, and those with Pr, Nd or a noble gas.", "properties": {"valence offset": {"bar": "missed, with a mean error in a change of 0.92 eV, against a bar of 0.35 and 1.76 for predicting no change", "least_change_taken_as_resolved": "0.95 eV"}, "conduction offset": {"bar": "missed, with a mean error in a change of 0.70 eV, against a bar of 0.35 and 1.42 for predicting no change", "least_change_taken_as_resolved": "0.95 eV"}}}, "known_limit": "Our DFT code often warns that a k-mesh, which is shifted off Γ, lacks the crystal's symmetry. For 107 bulk crystals with that warning, the HSE06 gaps were within 0.1 eV of VASP's. Its effect on the slabs is untested.", "warnings": ["Nothing tests how far the two crystals would react in time, or whether this interface could be grown. Other faces, endings or oxygen contents can give very different values."], "caution": "Some of these results are doubtful; see the notes after them.", "substrate": {"formula": "NaMgF3", "space_group": "Pnma", "lattice_lengths_A": [5.442, 7.553, 5.269], "face": "(001)", "cells_in_the_ending": 1, "outer_planes_before_relaxing": "F₂, F at 0.5 Å, Na₂Mg₂ at 1.0 Å, F at 1.6 Å", "on_the_relaxed_bare_face": "each element's outermost atom lies at a depth of 0.0 Å for F, 0.5 Å for Na and 0.9 Å for Mg", "hse06_gap_eV": 9.61, "r2scan_rvv10_gap_without_spin_orbit_coupling_eV": 8.16, "spin_orbit_coupling_included": false, "bare_ionisation_energy_eV": 10.27, "bare_electron_affinity_eV": 0.67}, "film": {"formula": "SiC", "space_group": "F-43m", "lattice_lengths_A": [4.35, 4.35, 4.35], "face": "(110)", "cells_in_the_ending": 1, "outer_planes_before_relaxing": "SiC, SiC at 1.5 Å", "on_the_relaxed_bare_face": "each element's outermost atom lies at a depth of 0.0 Å for C and 0.2 Å for Si", "note": "The lattice lengths are the unstrained crystal's, and the bare levels the strained film's.", "hse06_gap_eV": 2.22, "r2scan_rvv10_gap_without_spin_orbit_coupling_eV": 1.68, "spin_orbit_coupling_included": false, "bare_ionisation_energy_eV": 6.8, "bare_electron_affinity_eV": 4.58}, "fit": "3 cells of SiC(110) on 1 of NaMgF₃(001), with [1-1-2] along [100], in 41.1 Å² and 142 atoms; the film is strained by +2.1% and +0.2% in the plane and −0.3% along its normal", "values": {"valence_offset_eV": 6.13, "conduction_offset_eV": -1.25, "work_of_separation_J_per_m2": 1.99, "shortest_distance_across_A": 1.74, "interface_dipole_eV": 2.66, "alignment": "straddling (type I), with the lower conduction edge in SiC and the higher valence edge in SiC"}, "standard_errors": {}, "definitions": {"valence_offset_eV": "The film's valence edge less the substrate's.", "conduction_offset_eV": "The film's conduction edge less the substrate's.", "work_of_separation_J_per_m2": "The energy to part the interface into two relaxed slabs, with the film still strained.", "shortest_distance_across_A": "The shortest distance between an atom of the substrate and one of the film.", "interface_dipole_eV": "How far joining raises the film's levels against the substrate's, from where a common vacuum level puts them."}, "search": ["the learned potential PET-MAD, with D3's dispersion, relaxed 32 placings, and has a work of separation of 2.15 J/m² for this one", "NaMgF₃ ends, before relaxing and in one cell of its face, in F₂, F at 0.5 Å, Na₂Mg₂ at 1.0 Å, F at 1.6 Å", "SiC ends, before relaxing and in one cell of its face, in SiC, SiC at 1.5 Å"], "other_endings": [], "bonding": "shortest distance across 1.74 Å (Si–F, the film's atom first); contacts within 1.17 times their covalent radii and 0.7 Å of both atoms' shortest: Si–F 7.3 per nm² at 1.74–1.87 Å, C–Mg 4.9 per nm² at 2.27–2.34 Å, C–Na 2.4 per nm² at 2.40 Å", "structure": {"cell_A": [[5.442, 0.0, 0.0], [0.0, 7.553, 0.0], [0.0, 0.0, 50.4]], "symbols": "F F F Na Mg Mg Na F F F F F F Na Mg Mg Na F F F F F F Na Mg Mg Na F F F F F F Na Mg Mg Na F F F F F F Na Mg Mg Na F F F F F F Na Mg Mg Na F F F F F F Na Mg Mg Na F F F Si C Si C Si C Si C Si C Si C Si C Si C Si C Si C Si C Si C Si C Si C Si C Si C Si C Si C Si C Si C Si C Si C Si C Si C Si C Si C Si C Si C Si C Si C Si C Si C Si C Si C Si C Si C", "substrate_atoms": 70, "positions_from_the_learned_potential_A": [[1.72, 3.71, 7.26], [1.72, 0.08, 7.26], [5.17, 5.67, 7.59], [2.77, 1.89, 8.03], [0.09, 7.49, 8.21], [0.09, 3.84, 8.21], [2.76, 5.67, 7.77], [5.14, 1.89, 8.18], [3.81, 4.05, 9.17], [3.81, 7.28, 9.17], [0.99, 4.09, 9.88], [0.99, 7.24, 9.88], [2.5, 1.89, 10.29], [5.12, 5.67, 10.81], [2.7, 0.0, 10.8], [2.7, 3.78, 10.8], [0.24, 1.89, 10.88], [2.88, 5.67, 11.29], [4.32, 3.4, 11.88], [4.32, 0.38, 11.88], [1.62, 3.4, 12.43], [1.62, 0.38, 12.43], [0.17, 5.66, 12.97], [3.02, 1.89, 13.4], [0.0, 0.0, 13.47], [0.0, 3.78, 13.47], [2.43, 5.66, 13.55], [5.27, 1.89, 13.98], [3.82, 4.16, 14.52], [3.82, 7.17, 14.52], [1.1, 4.16, 15.06], [1.1, 7.17, 15.06], [2.55, 1.89, 15.6], [5.15, 5.66, 16.03], [2.72, 0.0, 16.11], [2.72, 3.78, 16.11], [0.3, 1.89, 16.18], [2.89, 5.66, 16.62], [4.34, 3.4, 17.16], [4.34, 0.38, 17.16], [1.62, 3.4, 17.69], [1.62, 0.38, 17.69], [0.17, 5.66, 18.23], [3.02, 1.89, 18.67], [0.0, 0.0, 18.74], [0.0, 3.78, 18.74], [2.43, 5.66, 18.82], [5.27, 1.89, 19.25], [3.87, 4.1, 19.91], [3.86, 7.19, 19.88], [1.11, 4.19, 20.29], [1.09, 7.23, 20.39], [2.6, 1.87, 20.94], [5.13, 5.68, 21.23], [2.72, 0.01, 21.45], [2.62, 3.74, 21.4], [0.12, 1.76, 21.45], [2.86, 5.64, 21.81], [3.93, 3.41, 22.87], [4.27, 0.39, 22.7], [1.22, 3.24, 22.77], [1.58, 0.26, 23.1], [0.1, 5.62, 23.44], [2.64, 1.98, 24.02], [0.07, 7.37, 24.31], [5.35, 3.83, 24.11], [2.46, 5.73, 23.86], [5.38, 1.82, 24.91], [1.75, 4.14, 25.09], [3.74, 6.91, 25.09], [0.06, 7.42, 42.91], [3.93, 6.64, 43.14], [2.97, 7.29, 41.69], [1.19, 6.65, 41.66], [0.25, 7.29, 40.09], [3.88, 6.67, 40.12], [2.97, 7.29, 38.58], [1.17, 6.66, 38.58], [0.25, 7.29, 37.05], [3.88, 6.67, 37.05], [2.97, 7.29, 35.52], [1.16, 6.67, 35.52], [0.25, 7.29, 33.98], [3.88, 6.67, 33.98], [2.97, 7.29, 32.45], [1.16, 6.67, 32.45], [0.25, 7.29, 30.91], [3.89, 6.66, 30.92], [2.97, 7.29, 29.4], [1.16, 6.67, 29.38], [0.25, 7.29, 27.81], [3.89, 6.66, 27.86], [2.86, 7.4, 26.49], [1.18, 6.67, 26.27], [1.87, 2.38, 42.91], [0.3, 1.6, 43.14], [4.78, 2.26, 41.69], [3.0, 1.61, 41.66], [2.06, 2.26, 40.09], [0.25, 1.63, 40.12], [4.79, 2.25, 38.58], [2.98, 1.63, 38.58], [2.06, 2.26, 37.05], [0.26, 1.63, 37.05], [4.78, 2.26, 35.52], [2.98, 1.63, 35.52], [2.06, 2.26, 33.98], [0.26, 1.63, 33.98], [4.78, 2.26, 32.45], [2.98, 1.63, 32.45], [2.06, 2.26, 30.92], [0.26, 1.63, 30.92], [4.78, 2.26, 29.4], [2.97, 1.64, 29.4], [2.07, 2.26, 27.84], [0.27, 1.62, 27.86], [4.64, 2.33, 26.52], [3.0, 1.63, 26.4], [3.69, 4.9, 42.91], [2.12, 4.12, 43.14], [1.16, 4.77, 41.69], [4.82, 4.13, 41.66], [3.87, 4.78, 40.09], [2.07, 4.15, 40.12], [1.16, 4.77, 38.58], [4.79, 4.14, 38.58], [3.88, 4.77, 37.05], [2.07, 4.15, 37.05], [1.16, 4.77, 35.52], [4.79, 4.15, 35.52], [3.88, 4.77, 33.98], [2.07, 4.15, 33.98], [1.16, 4.77, 32.45], [4.79, 4.15, 32.45], [3.88, 4.77, 30.91], [2.07, 4.15, 30.93], [1.15, 4.78, 29.41], [4.79, 4.15, 29.38], [3.87, 4.78, 27.8], [2.08, 4.15, 27.88], [1.05, 4.84, 26.5], [4.81, 4.13, 26.31]], "relaxed_positions_A": [[1.72, 3.71, 7.26], [1.72, 0.08, 7.26], [5.17, 5.67, 7.59], [2.77, 1.89, 8.03], [0.09, 7.49, 8.21], [0.09, 3.84, 8.21], [2.76, 5.67, 7.77], [5.14, 1.89, 8.18], [3.81, 4.05, 9.17], [3.81, 7.28, 9.17], [0.99, 4.09, 9.88], [0.99, 7.24, 9.88], [2.5, 1.89, 10.29], [5.12, 5.67, 10.81], [2.7, 0.0, 10.8], [2.7, 3.78, 10.8], [0.24, 1.89, 10.88], [2.88, 5.67, 11.29], [4.32, 3.4, 11.88], [4.32, 0.38, 11.88], [1.62, 3.4, 12.43], [1.62, 0.38, 12.43], [0.17, 5.66, 12.97], [3.02, 1.89, 13.4], [0.0, 0.0, 13.47], [0.0, 3.78, 13.47], [2.43, 5.66, 13.55], [5.27, 1.89, 13.98], [3.82, 4.16, 14.52], [3.82, 7.17, 14.52], [1.1, 4.16, 15.06], [1.1, 7.17, 15.06], [2.55, 1.89, 15.6], [5.15, 5.66, 16.03], [2.72, 0.0, 16.11], [2.72, 3.78, 16.11], [0.3, 1.89, 16.18], [2.89, 5.66, 16.62], [4.34, 3.4, 17.16], [4.34, 0.38, 17.16], [1.62, 3.4, 17.69], [1.62, 0.38, 17.69], [0.17, 5.66, 18.23], [3.02, 1.89, 18.67], [0.0, 0.0, 18.74], [0.0, 3.78, 18.74], [2.43, 5.66, 18.82], [5.27, 1.89, 19.25], [3.84, 4.11, 19.87], [3.84, 7.19, 19.84], [1.11, 4.21, 20.27], [1.09, 7.22, 20.36], [2.58, 1.86, 20.89], [5.14, 5.7, 21.28], [2.72, 0.01, 21.45], [2.62, 3.74, 21.4], [0.14, 1.75, 21.49], [2.86, 5.64, 21.79], [3.96, 3.39, 22.82], [4.3, 0.33, 22.62], [1.23, 3.25, 22.75], [1.59, 0.29, 23.07], [0.13, 5.62, 23.44], [2.6, 2.03, 24.08], [0.1, 7.37, 24.33], [5.35, 3.83, 24.12], [2.49, 5.73, 23.87], [5.4, 1.82, 24.87], [1.76, 4.12, 25.07], [3.76, 6.93, 25.06], [0.08, 7.42, 42.93], [3.95, 6.63, 43.16], [2.99, 7.29, 41.71], [1.21, 6.65, 41.68], [0.27, 7.29, 40.11], [3.9, 6.67, 40.14], [2.99, 7.29, 38.6], [1.19, 6.66, 38.6], [0.27, 7.29, 37.07], [3.9, 6.66, 37.07], [2.99, 7.29, 35.54], [1.18, 6.66, 35.54], [0.27, 7.29, 34.0], [3.9, 6.66, 34.0], [2.99, 7.29, 32.47], [1.18, 6.66, 32.47], [0.27, 7.29, 30.93], [3.91, 6.66, 30.94], [2.99, 7.29, 29.41], [1.18, 6.67, 29.39], [0.28, 7.29, 27.82], [3.92, 6.65, 27.86], [2.89, 7.39, 26.49], [1.21, 6.66, 26.27], [1.9, 2.38, 42.93], [0.32, 1.6, 43.16], [4.8, 2.25, 41.71], [3.02, 1.61, 41.68], [2.08, 2.26, 40.11], [0.27, 1.63, 40.14], [4.81, 2.25, 38.6], [3.0, 1.63, 38.6], [2.08, 2.25, 37.07], [0.28, 1.63, 37.07], [4.8, 2.25, 35.54], [3.0, 1.63, 35.54], [2.08, 2.25, 34.0], [0.28, 1.63, 34.0], [4.8, 2.25, 32.47], [3.0, 1.63, 32.47], [2.09, 2.25, 30.94], [0.28, 1.63, 30.94], [4.8, 2.25, 29.41], [2.99, 1.63, 29.42], [2.09, 2.26, 27.85], [0.3, 1.62, 27.86], [4.67, 2.33, 26.52], [3.02, 1.63, 26.41], [3.71, 4.9, 42.93], [2.14, 4.12, 43.16], [1.18, 4.77, 41.71], [4.84, 4.13, 41.68], [3.9, 4.77, 40.11], [2.09, 4.15, 40.14], [1.18, 4.77, 38.6], [4.81, 4.14, 38.6], [3.9, 4.77, 37.07], [2.09, 4.15, 37.07], [1.18, 4.77, 35.54], [4.81, 4.15, 35.54], [3.9, 4.77, 34.0], [2.09, 4.15, 34.0], [1.18, 4.77, 32.47], [4.81, 4.15, 32.47], [3.9, 4.77, 30.93], [2.09, 4.15, 30.94], [1.17, 4.78, 29.42], [4.81, 4.15, 29.38], [3.89, 4.77, 27.81], [2.1, 4.15, 27.88], [1.08, 4.83, 26.5], [4.83, 4.13, 26.31]], "largest_force_eV_per_A": 0.059}, "notes_on_the_results": {"warnings": ["Alone, the slab of SiC has states deep in its gap, as a face that isn't fully reconstructed does. Its bare levels, the dipole and the work may therefore be far from a real surface's, and so may the line-up where the crystals hardly bond.", "The joined cell has rearranged, moving an atom of F in NaMgF₃ by 2.1 Å, and another search could end elsewhere."]}, "run_times": ["structure search with the learned potential PET-MAD and D3 (142 atoms): 469 s on 16 vCPUs (AMD EPYC).", "r²SCAN+rVV10 potentials and edges of a bulk crystal in our DFT code, 2 runs (2 to 20 atoms): 5 to 6 s each on 16 vCPUs (AMD EPYC, Intel Xeon).", "HSE06 band edges of a bulk crystal in our DFT code, 2 runs (2 to 20 atoms): 8 to 13 s each on 16 vCPUs (AMD EPYC, Intel Xeon).", "r²SCAN+rVV10 relaxation of a slab in our DFT code, 3 runs (70 to 142 atoms): 45 to 410 s each on 16 vCPUs (Intel Xeon).", "r²SCAN+rVV10 single point of a slab in our DFT code, 3 runs (70 to 142 atoms): 23 to 133 s each on 16 vCPUs (AMD EPYC, Intel Xeon)."]}